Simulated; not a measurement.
{"formula": "TaPt6Cu", "space_group": "P4/mmm", "property": "plasma frequency and Fermi velocity", "method": {"name": "r²SCAN", "program": "The DFT code and BoltzTraP2 26.3.1", "known_error": "In our tests on 28 metals, its plasma frequencies missed the measured ones by 13% in the median and were mostly too high, most of all in the magnets Fe and FeSn, at 1.7 and 2.6 times the measured."}, "notes": ["BoltzTraP2 interpolated the bands from 1014 irreducible k-points. The sums over the Fermi surface are at 300 K, without spin–orbit coupling. The plasma frequency is Drude's, unscreened. All electrons are taken to have one mean free path λ, which isn't calculated. Correlations that make electrons heavier are left out."], "values": {"plasma_frequency_eV": 4.44, "rms_fermi_velocity_1e5_m_per_s": 3.77, "resistivity_times_mean_free_path_1e-16_ohm_m2": 10.5, "lowest_plasma_frequency_eV": 3.94, "highest_plasma_frequency_eV": 4.67, "resistivity_times_mean_free_path_along_best_axis_1e-16_ohm_m2": 9.72, "resistivity_times_mean_free_path_along_worst_axis_1e-16_ohm_m2": 12.4}, "structure": {"cell": {"a": 3.944, "c": 7.721}, "sites": [["Ta", "1a", 0, 0, 0], ["Pt", "1c", 0.5, 0.5, 0], ["Pt", "1d", 0.5, 0.5, 0.5], ["Pt", "4i", 0, 0.5, 0.2499], ["Cu", "1b", 0, 0, 0.5]], "relaxed_in": "r²SCAN", "starting_structure": "a guess, made by putting other elements into another crystal's structure, and relaxing or resizing it with learned potentials"}, "ground_state": {"method": "r²SCAN", "program": "dft", "energy_above_hull_meV_per_atom": 0, "magnetic_order": "none"}, "notes_on_the_results": {"notes": ["The plasma frequency is 4.67 eV in the ab plane and 3.94 along c, with a root mean square of 4.44. On their own k-mesh, these sums have 0.80 states per eV and atom at the Fermi level.", "The resistivity times λ is 9.72 × 10⁻¹⁶ Ω m² in the ab plane and 12.4 along c, with a harmonic mean of 10.5."]}, "run_times": {"this_property": ["r²SCAN single point with band energies, 2 runs (8 atoms, 384 k-points): 15 s (bands at 72 k-points) and 21 s (bands at 168 k-points) on 4 vCPUs (AMD EPYC).", "r²SCAN single point with band energies, 5 runs (8 atoms, 384 k-points): from 11 s (bands at 405 k-points) to 20 s (bands at 1,014 k-points) on 16 vCPUs (AMD EPYC), summing to 70 s.", "BoltzTraP2, band interpolation and Boltzmann transport, 4 runs (8 atoms): from 7 s (9 bands, 72 irreducible k-points) to 12 s (8 bands, 1,014 irreducible k-points) on 4 vCPUs (AMD EPYC), summing to 35 s.", "Together these used 23 vCPU-minutes."]}}